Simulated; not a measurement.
{"series": "Adsorption of compounds of W on fluorinated rutile TiO₂(110), with 5.2 terminal F and 5.2 bridging F per nm²", "what_changes": "the ligands", "about": "These values are gathered from the members' own records, and the series may have further members that aren't given here. A pair of members is compared in the methods that have both. The methods disagree on it if two put it in opposite orders, each by more than any stated margin, and it's otherwise too close to tell if one is within that margin. Signs are counted likewise. A percentage is null where the mean size is within the margin. Agreement between methods doesn't show that they're right.", "quantities": [{"quantity": "adsorption energy, in eV", "methods_and_checks": ["Plane-wave PAW DFT, with one adsorbate in a periodic slab's cell. A learned potential proposed the poses, r²SCAN+rVV10 relaxed the best, and the other functionals took its lowest structure, which they relaxed again on metals and left as it was elsewhere, so another form may be lower in them. Each value is for the lowest structure found in which the adsorbate stays whole, counted from the clean slab and the free adsorbate, and is negative for binding. A member that reacted in every start, or in effect in its lowest structure, is missing. Reactions weren't searched for and no barrier was calculated, so a member with no remark on a lower product may be only metastable too. Members can also differ in their cell, as each one's coverage shows, and unlike surfaces in their slab's thickness and in how fully they're ended."], "members": [{"member": "WCl5", "note": "0.9 per nm²; W bonded to the surface's F at 2.01 Å; counted from a metastable form of the clean slab; this state may have a partly filled band, so its energy may depend more than usual on the coverage; its class is unchecked against measurements; its own record has a doubt", "r²SCAN+rVV10": -1.24, "rev-vdW-DF2": -1.28, "RPBE-D3": -1.23, "HSE06-D3": -0.97}, {"member": "W(CO)6", "note": "0.9 per nm²; no bond to the surface; counted from a metastable form of the clean slab; its class is unchecked against measurements; its own record has a doubt", "r²SCAN+rVV10": -0.5, "rev-vdW-DF2": -0.37, "RPBE-D3": -0.46, "HSE06-D3": -0.61}, {"member": "W(NtBu)2(NMe2)2", "note": "0.7 per nm²; W bonded to the surface's F at 2.21 Å; counted from a metastable form of the clean slab; its class is unchecked against measurements; its own record has a doubt", "r²SCAN+rVV10": -1.49, "rev-vdW-DF2": -1.14, "RPBE-D3": -1.26, "HSE06-D3": -0.9}], "agreement": {"margin": 0.05, "all methods": {"on_each_member's_sign": {"agree": 3, "disagree": 0}, "on_each_pair's_order": {"agree": 2, "disagree": 1}}, "rev-vdW-DF2 against r²SCAN+rVV10": {"on_each_member's_sign": {"agree": 3, "disagree": 0}, "on_each_pair's_order": {"agree": 2, "disagree": 1}, "mean_difference": 0.147, "mean_absolute_difference_as_percent_of_the_mean_size": 16.1, "mean_absolute_difference_in_changes_between_members_as_percent_of_their_mean_size": 39.4}, "RPBE-D3 against r²SCAN+rVV10": {"on_each_member's_sign": {"agree": 3, "disagree": 0}, "on_each_pair's_order": {"agree": 2, "disagree": 0, "too_close_to_tell": 1}, "mean_difference": 0.0933, "mean_absolute_difference_as_percent_of_the_mean_size": 8.7, "mean_absolute_difference_in_changes_between_members_as_percent_of_their_mean_size": 22.2}, "HSE06-D3 against r²SCAN+rVV10": {"on_each_member's_sign": {"agree": 3, "disagree": 0}, "on_each_pair's_order": {"agree": 2, "disagree": 1}, "mean_difference": 0.25, "mean_absolute_difference_as_percent_of_the_mean_size": 30.0, "mean_absolute_difference_in_changes_between_members_as_percent_of_their_mean_size": 70.7}}}]}